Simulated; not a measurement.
{"material": "Cmcm YSi(111) on Pca2₁ Bi₂MoO₆(110)", "family": "metals on semiconductors and insulators", "design": {"substrate": "Bi2MoO6", "film": "YSi", "fit": 1}, "method": "One abrupt interface between two stoichiometric slabs in vacuum, at 0 K, with the film strained to the substrate. Indices are on the axes of each space group's standard setting. Each crystal was relaxed beforehand in r²SCAN+rVV10 in VASP. The learned potential PET-MAD ranked its faces and endings, and with D3 chose the arrangement, and but for magnetic metals and some other magnets set the film's thinning and inner displacements and each slab's far face, which DFT holds as they are. r²SCAN+rVV10 in our DFT code (PAW, 480 eV, dipole correction) relaxed up to 6 Å on each side of the interface, and the same atoms of each slab alone, for up to three pairs of endings. The values are those of the pair with the highest work of separation less the cost of its two cuts, which is the potential's less what the bare slabs gain in DFT. Band edges are those of the unstrained bulk crystals in HSE06, plus any spin–orbit shift from r²SCAN in VASP, lined up by the atoms' potentials in each slab's middle, and followed to the interface along any field there.", "check_against_measurements": {"summary": "The barriers were compared with published measurements on 249 pairs, whatever face was measured and with a pair's two barriers related by its measured gap, and were 0.45 eV off for electrons and 0.53 for holes (root mean square), with the largest misses on wide gaps. Their differences between two substrates under one metal beat predicting none, though for electrons only narrowly without the gaps of over 5 eV, but those between two metals on one substrate didn't: they were 0.44 eV off against 0.38, though 70% of those measured at 0.2 eV or more had the right sign. The works were compared with those of 62 pairs, mostly from liquid drops on ceramics or glass and then raised by 28% (the median by which the solid metals' calculated surface energies exceed their liquids' measured surface tensions), and were 0.76 J/m² too high on average, most of all on nitrides, SiC and diamond, and their differences were worse than predicting none (1.04 against 0.54 J/m²). The dipole is unchecked. Where two metals' barriers were calculated to differ by 0.65 eV or more, the measured difference was typically a third of that, so a ranking of metals is the calculation's, and may not hold in real contacts. The 25 electron barriers that were calculated at 0.6 eV or less, with 1.5 eV or more for holes, were 0.5 eV too low on average. About a fifth of the library was added after this comparison: most of its magnets, ordered alloys and semimetals, every crystal of over 24 atoms, and those with Pr, Nd or a noble gas. Eleven electron barriers with those metals, seven of them Cr's, were then 0.77 eV off, or 0.43 without Cr on BN, which was 2.2 eV too low. Three more were stopped unfinished.", "properties": {"electron barrier": {"bar": "missed, with an error in a change of substrate of 0.63 eV, against a bar of 0.40 and 1.31 for predicting no change", "least_change_taken_as_resolved": "0.65 eV"}, "hole barrier": {"bar": "missed, with an error in a change of substrate of 0.80 eV, against a bar of 0.40 and 1.71 for predicting no change", "least_change_taken_as_resolved": "0.8 eV"}}, "failed": {"a barrier's change between two metals on one substrate": "an error of 0.44 eV, against a bar of 0.40 and 0.38 for predicting no change", "work of separation": "an error in a change of 1.04 J/m², against a bar of 0.45 and 0.54 for predicting no change"}}, "known_limit": "Against measurements of liquid metals on crystals with a gap, this method's works of separation did worse than predicting no change. They are those of ideal, clean faces, and can be many times the measured ones, above all on diamond, SiC and nitrides.", "warnings": ["Only those faces of Bi₂MoO₆ that have small cells were tried, so it may have one of lower energy.", "Nothing tests how far the two crystals would react in time, or whether this interface could be grown. Other faces, endings or oxygen contents can give very different values."], "caution": "Some of these results are doubtful; see the notes after them.", "substrate": {"formula": "Bi2MoO6", "space_group": "Pca2_1", "lattice_lengths_A": [5.474, 16.184, 5.473], "face": "(110)", "cells_in_the_ending": 1, "outer_planes_before_relaxing": "O₂, Bi₂O at 0.7 Å, Mo₂O₅ at 1.6 Å, O at 1.9 Å (the cut goes through a plane of Bi₂O₃, and leaves it partly filled, with O₂)", "on_the_relaxed_bare_face": "each element's outermost atom lies at a depth of 0.0 Å for O, 0.7 Å for Bi and 1.2 Å for Mo", "hse06_gap_eV": 3.05, "r2scan_rvv10_gap_without_spin_orbit_coupling_eV": 2.25, "spin_orbit_coupling_included": true, "bare_ionisation_energy_eV": 7.16, "bare_electron_affinity_eV": 4.11}, "film": {"formula": "YSi", "space_group": "Cmcm", "lattice_lengths_A": [4.276, 10.526, 3.837], "face": "(111)", "cells_in_the_ending": 1, "outer_planes_before_relaxing": "YSi, YSi at 0.9 Å, YSi at 2.8 Å", "on_the_relaxed_bare_face": "each element's outermost atom lies at a depth of 0.0 Å for Si and 0.2 Å for Y", "note": "The lattice lengths are the unstrained crystal's, and the bare levels the strained film's.", "bare_work_function_eV": 3.63}, "fit": "3 cells of YSi(111) on 1 of Bi₂MoO₆(110), with [1-10] along [001], in 93.5 Å² and 204 atoms; the film is strained by +4.1% and −4.4% in the plane and +0.8% along its normal", "values": {"electron_barrier_eV": 0.07, "hole_barrier_eV": 2.97, "work_of_separation_J_per_m2": 2.05, "shortest_distance_across_A": 1.7, "interface_dipole_eV": -0.56}, "standard_errors": {"electron_barrier_eV": 0.2, "hole_barrier_eV": 0.2, "interface_dipole_eV": 0.2}, "definitions": {"electron_barrier_eV": "The substrate's conduction edge less the Fermi level.", "hole_barrier_eV": "The Fermi level less the substrate's valence edge.", "work_of_separation_J_per_m2": "The energy to part the interface into two relaxed slabs, with the film still strained.", "shortest_distance_across_A": "The shortest distance between an atom of the substrate and one of the film.", "interface_dipole_eV": "How far joining raises the film's levels against the substrate's, from where a common vacuum level puts them.", "standard_errors": "Rough allowances for tied endings, a field in a slab, charge in r²SCAN's bands or a semimetal's gap on the k-mesh. They aren't statistical, and leave out the method's own error."}, "search": ["the learned potential PET-MAD, with D3's dispersion, relaxed 64 placings of 2 pairs of endings, and has a work of separation of 2.09 J/m² for this one", "Bi₂MoO₆ ends, before relaxing and in one cell of its face, in O₂, Bi₂O at 0.7 Å, Mo₂O₅ at 1.6 Å, O at 1.9 Å (the cut goes through a plane of Bi₂O₃, and leaves it partly filled, with O₂)", "YSi ends, before relaxing and in one cell of its face, in YSi, YSi at 0.9 Å, YSi at 2.8 Å"], "other_endings": ["in the same DFT with Bi₂MoO₆ ending in Bi₂O₃, O₃ at 0.9 Å, Mo₂O₃ at 1.1 Å, Bi₂O₂ at 2.0 Å, which ranks 0.53 J/m² behind: electron barrier −0.05 eV, hole barrier 3.10 eV, dipole −0.38 eV and work of separation 1.50 J/m², with a bare ionisation energy of 7.11 eV for Bi₂MoO₆ and Y–O nearest across (its joined cell's furthest atom, of O, moved 2.23 Å; less sure, for charge in r²SCAN's own bands, a negative barrier, a rearranged joined cell and a rearranged bare slab)"], "bonding": "shortest distance across 1.70 Å (Si–O, the film's atom first); contacts within 1.17 times their covalent radii and 0.7 Å of both atoms' shortest: Si–O 2.1 per nm² at 1.70–1.73 Å, Y–O 12.8 per nm² at 2.12–2.34 Å, Si–Bi 1.1 per nm² at 2.60 Å", "structure": {"cell_A": [[5.473, 0.0, 0.0], [0.0, 17.085, 0.0], [0.0, 0.0, 48.0]], "symbols": "O O Bi O Bi O O Mo Mo O O O O Bi O O Bi O O Bi O O Bi O O O O Mo Mo O O Bi O Bi O O O O Bi O Bi O O Mo Mo O O O O Bi O O Bi O O Bi O O Bi O O O O Mo Mo O O Bi O Bi O O O O Bi O Bi O O Mo Mo O O O O Bi O O Bi O O Bi O O Bi O O O O Mo Mo O O Bi O Bi O O O O Bi O Bi O O Mo Mo O O O O Bi O O Bi O O Bi O O Bi O O O O Mo Mo O O Bi O Bi O O Si Y Y Si Si Y Y Si Si Y Y Si Si Y Y Si Si Y Y Si Si Y Y Si Si Y Y Si Si Y Y Si Si Y Y Si Si Y Y Si Si Y Y Si Si Y Y Si Si Y Y Si Si Y Y Si Si Y Y Si", "substrate_atoms": 144, "positions_from_the_learned_potential_A": [[1.33, 10.66, 7.12], [1.81, 2.87, 6.85], [0.34, 16.86, 7.46], [4.07, 1.4, 7.36], [0.07, 8.24, 7.66], [3.45, 9.21, 8.18], [1.48, 6.68, 8.32], [2.73, 2.27, 8.15], [2.61, 10.86, 8.28], [4.45, 15.6, 8.42], [4.33, 6.66, 8.42], [1.59, 15.3, 8.36], [3.53, 12.23, 7.77], [0.14, 13.78, 9.09], [1.45, 1.08, 8.89], [3.13, 3.73, 9.09], [0.15, 5.05, 9.2], [1.66, 11.3, 9.77], [4.09, 1.37, 9.98], [2.82, 7.37, 9.83], [0.62, 8.84, 9.63], [4.31, 10.91, 10.04], [2.83, 15.92, 10.08], [0.54, 16.68, 10.8], [4.31, 14.23, 10.8], [1.57, 5.71, 10.82], [1.56, 14.16, 10.85], [0.05, 1.35, 10.98], [0.13, 10.17, 10.92], [4.32, 5.65, 10.92], [0.66, 3.07, 10.81], [2.77, 4.1, 11.67], [0.56, 11.59, 11.98], [2.79, 12.57, 11.88], [2.0, 9.34, 11.91], [2.05, 1.32, 12.07], [4.75, 9.19, 12.13], [4.79, 1.29, 12.59], [0.08, 15.03, 12.52], [3.34, 16.05, 12.64], [0.02, 6.43, 12.72], [3.25, 7.32, 13.29], [1.55, 4.82, 13.44], [2.84, 0.56, 13.45], [2.84, 9.12, 13.46], [4.35, 13.41, 13.47], [4.28, 4.79, 13.54], [1.61, 13.38, 13.54], [3.34, 10.88, 13.78], [0.08, 11.76, 14.3], [1.47, 17.04, 14.39], [3.25, 2.09, 14.41], [0.02, 3.15, 14.5], [1.47, 9.03, 14.57], [4.2, 16.82, 15.02], [2.75, 5.62, 15.09], [0.51, 6.68, 15.18], [4.2, 8.82, 15.2], [2.81, 14.09, 15.29], [0.6, 14.98, 15.81], [4.35, 12.48, 16.04], [1.55, 3.98, 16.05], [1.61, 12.45, 16.12], [0.1, 16.74, 16.13], [0.1, 8.21, 16.14], [4.28, 3.95, 16.15], [0.51, 1.45, 16.3], [2.75, 2.34, 16.87], [0.6, 9.81, 16.95], [2.81, 10.82, 17.07], [2.03, 7.6, 17.08], [2.03, 16.65, 17.25], [4.77, 7.45, 17.53], [4.77, 16.5, 17.7], [0.08, 13.28, 17.7], [3.34, 14.29, 17.83], [0.02, 4.67, 17.9], [3.25, 5.56, 18.48], [1.55, 3.07, 18.63], [2.84, 15.89, 18.64], [2.84, 7.36, 18.64], [4.35, 11.65, 18.66], [4.28, 3.03, 18.73], [1.61, 11.63, 18.73], [3.34, 9.12, 18.97], [0.08, 10.01, 19.49], [1.47, 15.28, 19.57], [3.25, 0.34, 19.6], [0.02, 1.39, 19.68], [1.47, 7.28, 19.75], [4.2, 15.07, 20.21], [2.75, 3.87, 20.28], [0.51, 4.92, 20.36], [4.2, 7.06, 20.39], [2.81, 12.34, 20.48], [0.6, 13.22, 20.99], [4.35, 10.72, 21.23], [1.55, 2.23, 21.24], [1.61, 10.7, 21.31], [0.1, 14.98, 21.32], [0.1, 6.46, 21.32], [4.28, 2.2, 21.33], [0.51, 16.78, 21.49], [2.76, 0.56, 21.9], [0.61, 8.01, 22.27], [2.8, 9.06, 22.18], [1.96, 5.66, 22.42], [1.88, 14.94, 22.73], [4.71, 5.63, 22.68], [4.64, 14.68, 22.84], [0.08, 11.61, 22.79], [3.17, 12.47, 23.16], [5.46, 2.89, 23.12], [3.44, 3.8, 24.05], [1.65, 1.31, 23.79], [2.97, 14.14, 23.95], [2.98, 5.61, 23.86], [4.3, 10.0, 23.8], [4.45, 1.2, 24.11], [1.56, 9.93, 23.84], [3.32, 7.47, 24.01], [0.04, 8.36, 24.53], [1.68, 13.7, 25.24], [3.56, 15.67, 24.93], [0.31, 16.6, 24.47], [1.74, 5.59, 25.19], [4.46, 13.09, 25.4], [2.72, 1.89, 25.57], [0.71, 3.22, 25.65], [4.59, 5.88, 25.56], [2.79, 10.85, 25.41], [1.47, 11.83, 27.43], [4.13, 9.37, 26.4], [1.44, 0.2, 26.24], [1.39, 9.27, 26.5], [0.34, 13.31, 26.6], [0.21, 4.76, 26.45], [4.45, 0.11, 27.77], [1.0, 14.05, 28.54], [3.68, 15.2, 27.17], [1.21, 5.55, 27.85], [2.78, 7.57, 26.79], [4.33, 4.09, 27.5], [4.45, 12.32, 28.25], [2.64, 3.34, 41.15], [1.12, 0.63, 40.94], [5.42, 4.05, 40.29], [3.86, 1.44, 40.24], [2.41, 0.53, 38.37], [2.72, 3.56, 38.19], [5.24, 1.36, 37.55], [0.09, 4.39, 37.38], [4.07, 3.5, 35.6], [2.59, 0.84, 35.44], [1.44, 4.34, 34.79], [5.43, 1.68, 34.61], [3.95, 0.75, 32.81], [4.26, 3.82, 32.7], [1.31, 1.6, 32.06], [1.64, 4.67, 31.87], [0.18, 3.69, 30.22], [4.11, 1.04, 29.72], [2.94, 4.5, 29.08], [1.51, 2.04, 29.19], [0.81, 14.73, 41.15], [4.77, 12.01, 40.94], [3.6, 15.44, 40.29], [2.04, 12.83, 40.24], [0.59, 11.92, 38.37], [0.9, 14.94, 38.19], [3.42, 12.75, 37.55], [3.74, 15.78, 37.38], [2.25, 14.89, 35.6], [0.76, 12.23, 35.44], [5.09, 15.72, 34.79], [3.6, 13.07, 34.61], [2.14, 12.16, 32.82], [2.41, 15.2, 32.67], [4.95, 13.0, 32.13], [5.27, 16.04, 31.75], [3.75, 15.05, 30.17], [2.45, 12.34, 29.45], [0.98, 16.35, 28.13], [5.26, 13.29, 29.45], [4.46, 9.04, 41.15], [2.94, 6.32, 40.94], [1.77, 9.75, 40.29], [0.21, 7.13, 40.24], [4.24, 6.22, 38.37], [4.55, 9.25, 38.19], [1.6, 7.06, 37.55], [1.91, 10.09, 37.38], [0.43, 9.19, 35.6], [4.41, 6.54, 35.44], [3.27, 10.03, 34.79], [1.78, 7.37, 34.61], [0.31, 6.48, 32.82], [0.62, 9.5, 32.64], [3.15, 7.31, 32.09], [3.45, 10.41, 31.8], [2.09, 9.4, 30.06], [0.62, 6.7, 29.82], [0.03, 10.18, 27.96], [3.56, 7.7, 29.32]], "relaxed_positions_A": [[1.33, 10.66, 7.12], [1.81, 2.87, 6.85], [0.34, 16.86, 7.46], [4.07, 1.4, 7.36], [0.07, 8.24, 7.66], [3.45, 9.21, 8.18], [1.48, 6.68, 8.32], [2.73, 2.27, 8.15], [2.61, 10.86, 8.28], [4.45, 15.6, 8.42], [4.33, 6.66, 8.42], [1.59, 15.3, 8.36], [3.53, 12.23, 7.77], [0.14, 13.78, 9.09], [1.45, 1.08, 8.89], [3.13, 3.73, 9.09], [0.15, 5.05, 9.2], [1.66, 11.3, 9.77], [4.09, 1.37, 9.98], [2.82, 7.37, 9.83], [0.62, 8.84, 9.63], [4.31, 10.91, 10.04], [2.83, 15.92, 10.08], [0.54, 16.68, 10.8], [4.31, 14.23, 10.8], [1.57, 5.71, 10.82], [1.56, 14.16, 10.85], [0.05, 1.35, 10.98], [0.13, 10.17, 10.92], [4.32, 5.65, 10.92], [0.66, 3.07, 10.81], [2.77, 4.1, 11.67], [0.56, 11.59, 11.98], [2.79, 12.57, 11.88], [2.0, 9.34, 11.91], [2.05, 1.32, 12.07], [4.75, 9.19, 12.13], [4.79, 1.29, 12.59], [0.08, 15.03, 12.52], [3.34, 16.05, 12.64], [0.02, 6.43, 12.72], [3.25, 7.32, 13.29], [1.55, 4.82, 13.44], [2.84, 0.56, 13.45], [2.84, 9.12, 13.46], [4.35, 13.41, 13.47], [4.28, 4.79, 13.54], [1.61, 13.38, 13.54], [3.34, 10.88, 13.78], [0.08, 11.76, 14.3], [1.47, 17.04, 14.39], [3.25, 2.09, 14.41], [0.02, 3.15, 14.5], [1.47, 9.03, 14.57], [4.2, 16.82, 15.02], [2.75, 5.62, 15.09], [0.51, 6.68, 15.18], [4.2, 8.82, 15.2], [2.81, 14.09, 15.29], [0.6, 14.98, 15.81], [4.35, 12.48, 16.04], [1.55, 3.98, 16.05], [1.61, 12.45, 16.12], [0.1, 16.74, 16.13], [0.1, 8.21, 16.14], [4.28, 3.95, 16.15], [0.51, 1.45, 16.3], [2.75, 2.34, 16.87], [0.6, 9.81, 16.95], [2.81, 10.82, 17.07], [2.03, 7.6, 17.08], [2.03, 16.65, 17.25], [4.77, 7.45, 17.53], [4.77, 16.5, 17.7], [0.08, 13.28, 17.7], [3.34, 14.29, 17.83], [0.02, 4.67, 17.9], [3.25, 5.56, 18.48], [1.55, 3.07, 18.63], [2.84, 15.89, 18.64], [2.84, 7.36, 18.64], [4.35, 11.65, 18.66], [4.28, 3.03, 18.73], [1.61, 11.63, 18.73], [3.34, 9.12, 18.97], [0.08, 10.01, 19.49], [1.47, 15.28, 19.57], [3.25, 0.34, 19.6], [0.02, 1.39, 19.68], [1.47, 7.28, 19.75], [4.2, 15.07, 20.21], [2.75, 3.87, 20.28], [0.51, 4.92, 20.36], [4.2, 7.06, 20.39], [2.81, 12.34, 20.48], [0.6, 13.22, 20.99], [4.35, 10.72, 21.23], [1.55, 2.23, 21.24], [1.61, 10.7, 21.31], [0.1, 14.98, 21.32], [0.1, 6.46, 21.32], [4.28, 2.2, 21.33], [0.51, 16.78, 21.49], [2.77, 0.58, 21.93], [0.58, 8.03, 22.23], [2.81, 9.02, 22.2], [1.8, 5.65, 22.52], [1.79, 14.92, 22.75], [4.54, 5.6, 22.58], [4.53, 14.74, 22.79], [0.07, 11.55, 22.81], [3.16, 12.52, 23.16], [5.42, 2.96, 23.12], [3.4, 3.71, 24.01], [1.64, 1.31, 23.77], [2.96, 14.19, 23.93], [2.96, 5.62, 23.89], [4.27, 9.98, 23.83], [4.43, 1.21, 24.05], [1.58, 9.84, 23.77], [3.24, 7.43, 24.02], [0.05, 8.42, 24.56], [1.69, 13.8, 25.3], [3.57, 15.75, 24.94], [0.32, 16.64, 24.46], [1.74, 5.48, 25.25], [4.5, 13.16, 25.38], [2.74, 1.97, 25.5], [0.67, 3.15, 25.63], [4.61, 5.74, 25.46], [2.55, 10.98, 25.46], [1.41, 11.96, 27.55], [3.54, 9.69, 26.8], [1.38, 0.23, 26.22], [0.72, 9.92, 26.1], [0.3, 13.36, 26.63], [0.21, 4.72, 26.41], [4.39, 0.14, 27.82], [0.97, 14.2, 28.52], [3.65, 15.26, 27.13], [1.18, 5.5, 27.88], [2.38, 7.73, 27.06], [4.33, 4.07, 27.48], [4.39, 12.55, 28.3], [2.61, 3.41, 41.21], [1.09, 0.69, 41.0], [5.4, 4.12, 40.35], [3.84, 1.5, 40.3], [2.39, 0.59, 38.43], [2.7, 3.62, 38.25], [5.22, 1.43, 37.61], [0.07, 4.46, 37.44], [4.05, 3.56, 35.66], [2.56, 0.91, 35.5], [1.42, 4.4, 34.85], [5.4, 1.74, 34.67], [3.91, 0.82, 32.87], [4.23, 3.87, 32.75], [1.28, 1.65, 32.11], [1.62, 4.72, 31.9], [0.15, 3.74, 30.26], [4.09, 1.11, 29.76], [2.94, 4.55, 29.04], [1.45, 2.1, 29.23], [0.79, 14.8, 41.21], [4.74, 12.08, 41.0], [3.57, 15.51, 40.35], [2.01, 12.89, 40.3], [0.56, 11.98, 38.43], [0.87, 15.01, 38.25], [3.4, 12.82, 37.61], [3.71, 15.85, 37.44], [2.22, 14.95, 35.66], [0.74, 12.3, 35.5], [5.07, 15.79, 34.85], [3.58, 13.13, 34.67], [2.1, 12.21, 32.87], [2.37, 15.26, 32.73], [4.93, 13.04, 32.18], [5.25, 16.1, 31.81], [3.69, 15.16, 30.22], [2.39, 12.41, 29.52], [0.97, 16.51, 28.14], [5.22, 13.52, 29.48], [4.44, 9.1, 41.21], [2.92, 6.38, 41.0], [1.75, 9.81, 40.35], [0.19, 7.2, 40.3], [4.21, 6.29, 38.43], [4.52, 9.31, 38.25], [1.57, 7.12, 37.61], [1.89, 10.15, 37.44], [0.4, 9.26, 35.66], [4.39, 6.6, 35.5], [3.24, 10.09, 34.85], [1.75, 7.43, 34.67], [0.27, 6.53, 32.86], [0.58, 9.57, 32.68], [3.1, 7.35, 32.13], [3.42, 10.49, 31.84], [2.07, 9.47, 30.08], [0.61, 6.77, 29.75], [-0.18, 10.29, 27.98], [3.5, 7.7, 29.41]], "largest_force_eV_per_A": 0.043}, "notes_on_the_results": {"warnings": ["Bi₂MoO₆'s bare levels, and so the dipole, are those of its partly filled plane, and may be far from a real surface's. So may the line-up, where the crystals hardly bond.", "The Fermi level has reached r²SCAN's own conduction band, whose carriers hold it back, so the barriers are less sure. The edges are read just behind the relaxed atoms.", "The joined cell has rearranged, moving an atom of O in Bi₂MoO₆ by 2.1 Å and an atom of Y in YSi by 1.4 Å, and another search could end elsewhere.", "The crystals have begun to react or mix, and the values include that. These atoms have lost at least half of their shortest bonds to their own crystal, and are bonded to the other: 1 O of Bi₂MoO₆ (from Bi to Y) and 1 O of Bi₂MoO₆ (from Mo to Si)."]}, "run_times": ["structure search with the learned potential PET-MAD and D3 (204 atoms): 1,184 s on 16 vCPUs (AMD EPYC).", "r²SCAN+rVV10 potentials and edges of a bulk crystal in our DFT code (36 atoms): 11 s on 16 vCPUs (AMD EPYC).", "HSE06 band edges of a bulk crystal in our DFT code (36 atoms): 47 s on 60 vCPUs (AMD EPYC).", "r²SCAN+rVV10 relaxation of a slab in our DFT code, 5 runs (60 to 204 atoms): 80 to 2,699 s each on 16 vCPUs (AMD EPYC, Intel Xeon).", "r²SCAN+rVV10 single point of a slab in our DFT code, 2 runs (204 atoms): 202 to 272 s each on 60 vCPUs (AMD EPYC, Intel Xeon).", "r²SCAN+rVV10 single point of a slab in our DFT code, 3 runs (60 to 144 atoms): 37 to 204 s each on 16 vCPUs (AMD EPYC, Intel Xeon)."]}